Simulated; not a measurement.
{"film": "amorphous In–Ga–Zn oxide (In:Ga:Zn = 5:1:3)", "defect": "an added N₂ molecule", "method": "Plane-wave PAW DFT in our DFT code, at the one k-point (¼, ¼, ¼) and at the film's own fixed lattice. r²SCAN found the structures, with the middle of a smooth cutoff at 330 eV in the searches and then at 540 eV. HSE06, DD-PBE0 and HISS are single points at those structures, at 510 eV. DD-PBE0 has 1/ε∞ = 0.255 of exact exchange, by the film's calculated ε∞, and HISS is a double range-separated hybrid. An even number of electrons was relaxed without spin, and then tested for a lower magnetic state in r²SCAN, but not in the hybrids. \"HSE06, relaxed\" is no single point, but has each structure converged again in HSE06. At each charge DFT relaxed starting structures about the site. Where a first round of those gave a form of the wanted sort, with an even number of electrons, a learned potential proposed more. The lowest form of that sort was taken, which needn't be the lowest in the cell. Where hops were searched, it then settled, step by step, into any lower minimum that it reaches with its charge kept, either over less than 0.2 eV or, if that minimum is no hop away, by a way no higher than its lowest hop. The film wasn't annealed about it. Only whole, neutral N₂ was searched. The first starts lay within about 3.5 Å of the chosen O, and were followed wherever they relaxed to. No dispersion correction was added, which would lower a molecule's energy in the film. Its turning and rattling are treated as harmonic vibrations, which is crude in a wide void. A hop moves the defect by over 1.5 Å, or changes which anions are bonded to each other. It keeps its charge all the way, and in r²SCAN has a barrier back of at least 0.15 eV. Ways on which the charge leaves for a band weren't aimed at, and don't count. A hop may only cross the void that it's in, and leaving that can take several times as much, so the lowest doesn't show how mobile it is. It starts beside its cell's widest void, so the barriers to leaving that are probably higher than those between narrower places. A hop's barrier is r²SCAN's highest saddle over the start, with no zero-point energy or correction for images. Where it has several, those within 0.1 eV of that one were tested too, and some lower ones, as where its prefactor is large. Its rate adds the waiting time over any of them that lengthens the wait by a quarter or more in some method. An untested one may still be the slowest. A rate is along that one way, and counts no time in any minimum but the start. A hop's end may fall further. A single hop may be undone, so these aren't the activation energies of diffusion. Rates are from harmonic transition-state theory with quantum modes and no thermal expansion, times Skodje and Truhlar's tunnelling factor for a parabolic barrier. A prefactor is one saddle's rate divided by exp(−barrier/kT), so it includes the zero-point energy, which the barrier leaves out. Every method's rate has r²SCAN's prefactor, in which any other mode within 15 cm⁻¹ of zero counts as 15. A hop is a site's lowest of its sort in r²SCAN, even where the defect would sooner ionise. A site has no value where none of that sort was converged, and may have none where its search suggests a lower one, so those that have one needn't be typical. Nor has it one in a method in which the hop is shallow, with a filled level at its start or a counted saddle over the conduction edge or within 0.3 eV of it. Of a site's hops that end with the same sort of bonds among anions, only the lowest counts, and none does where a lower way was left unjoined. Two sites that lead to one form and hop count once. Each quantity is over the sites that have it in all the methods shown, if there are at least four, and a method that lacks over a fifth of its sites isn't shown. Any groups are by the metals about the defect's anion at the start.", "film's_making": "The film is modelled by 6 cubic, periodic and stoichiometric cells of 168 atoms, with no surface and no hydrogen of their own. A learned potential cooled each from a melt, at 10 K/ps from 1,900 to 700 K, at no pressure. 2 more of this film's cells were dropped for beginning to crystallise. r²SCAN relaxed the cells to zero pressure, though a cube keeps a shear stress of about 1 GPa, and aged them: it put a vacancy (neutral, and +2) or a proton at each O, or a hydride beside each metal atom, relaxed, undid that and relaxed again, and kept any form that was over 0.04 eV lower with no O–O or metal–metal bond. A wider search can still find lower ones. A sputtered or ALD film isn't made so, and its structure may differ.", "known_errors": {"hops": "At 14 sites of seven such defects in two compositions, r²SCAN's search was repeated with about twice the starts and paths. Two, of F and Cl in an O's place, found lower starts and hadn't ended. Of the others' 14 lowest barriers, eight stayed within 0.05 eV, and six fell, by 3 to 23%, so a lower hop is often missed. Converged again in cells four times as large, in r²SCAN at the lower cutoff, 13 barriers moved by 0.06 eV (root mean square; 4% of their mean), and one of them by about 20%. Another, which moves 26 atoms, didn't converge there. At the same structures, 94 r²SCAN barriers, none of them O₂'s, differed in VASP by 0.05 eV (root mean square; 4% of their mean), and the oxide ion's by 9%. Against the RPA at the same structures, 131 barriers of F, Cl, N₂ and the oxide ion differed by 8% in r²SCAN, 4% in HSE06, 5% in DD-PBE0 and 14% in HISS (root mean squares, over their mean of 1.3 eV). These defects' prefactors weren't tested, and nor was the harmonic approximation."}, "lab_check": {"hops": "We know of no measured barrier or rate that is surely this defect's, so these values are unchecked."}, "density_g/cm³": 6.31, "sites": "6 in 6 cells, each an O that was chosen beside its cell's widest void", "sites_at_which_a_hop_was_found,_by_charge": {"0": 6}, "the barrier of the lowest hop found at charge 0 (N₂ moves to another place), in eV": {"sites": 6, "mean": {"r²SCAN": 1.4, "HSE06": 1.4, "DD-PBE0": 1.4, "HISS": 1.42}, "standard_deviation": {"r²SCAN": 0.78, "HSE06": 0.82, "DD-PBE0": 0.82, "HISS": 0.86}, "least": {"r²SCAN": 0.33, "HSE06": 0.28, "DD-PBE0": 0.28, "HISS": 0.24}, "most": {"r²SCAN": 2.56, "HSE06": 2.56, "DD-PBE0": 2.56, "HISS": 2.52}}, "log10 of the rate per second of the lowest hop found at charge 0 (N₂ moves to another place), at 100 °C": {"sites": 6, "mean": {"r²SCAN": -6.7, "HSE06": -6.8, "DD-PBE0": -6.8, "HISS": -7.1}, "standard_deviation": {"r²SCAN": 10.4, "HSE06": 10.9, "DD-PBE0": 10.9, "HISS": 11.4}}, "log10 of the rate per second of the lowest hop found at charge 0 (N₂ moves to another place), at 250 °C": {"sites": 6, "mean": {"r²SCAN": -1.3, "HSE06": -1.3, "DD-PBE0": -1.3, "HISS": -1.5}, "standard_deviation": {"r²SCAN": 7.5, "HSE06": 7.8, "DD-PBE0": 7.8, "HISS": 8.1}}, "log10 of the rate per second of the lowest hop found at charge 0 (N₂ moves to another place), at 400 °C": {"sites": 6, "mean": {"r²SCAN": 1.7, "HSE06": 1.7, "DD-PBE0": 1.7, "HISS": 1.5}, "standard_deviation": {"r²SCAN": 5.8, "HSE06": 6.0, "DD-PBE0": 6.0, "HISS": 6.3}}}